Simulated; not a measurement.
{"formula": "Fr5OsO6", "space_group": "C2/m", "property": "Bader charges", "method": {"name": "r²SCAN, with Bader's analysis of the density", "program": "our DFT code", "known_error": "In our tests on over 100 crystals, our DFT code's and VASP's mean charges of an element differed by 0.01 e in the median, and by about 0.3 e at most, in perchlorates, where our DFT code's match a calculation with all the electrons."}, "notes": ["Sites are numbered by element in the order of the structure's list, and are given only where an element's atoms differ by 0.05 e or more.", "A range is over the atoms of one site, which the magnetic order or its distortion makes unlike.", "A Bader charge is not an oxidation state: in a salt it's usually smaller, and in an alloy it also counts how the atoms share the space.", "Our own script averages the atoms' charges, and gives any maximum of the density on a bond between two like atoms of a non-metal or metalloid to those atoms.", "The values leave out spin–orbit coupling.", "The remaining notes are on the crystal's structure and ground state.", "Nearly all the compounds of Fr from which the hull is built are copies of like elements' compounds, so a missing competing phase is likelier than usual.", "The magnetic orders were compared without spin–orbit coupling, which is strong on Os, and can change which is lowest.", "r²SCAN can choose the wrong magnetic order, or give one to a crystal that really has none."], "caution": "The crystal's structure or ground state is in some doubt; see the notes after the results.", "structure": {"cell": {"a": 7.086, "b": 12.4, "c": 6.827, "beta": 109.81}, "sites": [["Fr", "2a", 0, 0, 0], ["Fr", "4g", 0, 0.34, 0], ["Fr", "4h", 0, 0.1679, 0.5], ["Os", "2d", 0, 0.5, 0.5], ["O", "4i", 0.3376, 0, 0.6796], ["O", "8j", 0.1666, 0.3922, 0.6692]], "relaxed_in": "r²SCAN", "starting_structure": "a guess, made by putting other elements into another crystal's structure, with its cell estimated from like compounds, by learned potentials and a fit to DFT's volumes"}, "values": {"mean_charges_e": {"Fr": 0.84, "Os": 2.7, "O": -1.15}, "charges_of_unlike_sites_e": {"O1": -1.18, "O2": {"from": -1.17, "to": -1.11}}, "mean_basin_volumes_Å3": {"Fr": 36.3, "Os": 9.8, "O": 15.1}}, "ground_state": {"method": "r²SCAN", "program": "our DFT code", "energy_above_hull_meV_per_atom": 11, "magnetic_order": "ferromagnetic"}, "notes_on_the_results": {"notes": ["The remaining notes are on the crystal's structure and ground state.", "A distortion to a lower symmetry strains the crystal by up to 0.6% and shifts atoms by up to 0.02 Å, which is averaged out in the structure that is given.", "Without a U, the gap in r²SCAN of a compound with moments on an open d shell can be several times too narrow."]}, "run_times": {"this_property": ["Our DFT code, r²SCAN single point with Bader charges (24 atoms, 160 k-points, spin-polarised): 7.7 min on 16 vCPUs (Intel Xeon)."]}}